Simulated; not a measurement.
{"property": "ideal tensile strength", "host": "CuZn", "host_structure": "B2", "load": "tension along [1 0 0]", "series": ["Ideal strengths of B2 CuZn", "The ideal strength of B2 crystals in tension along [1 0 0]"], "definition": "The crystal is stretched along [1 0 0], which is z, with its atoms and the other five stresses relaxed. The x axis is along [0 1 0]. The ideal strength is the first peak of the true stress against the engineering strain, along a path that keeps the cell's periodicity and the symmetry that the load leaves. It is an upper bound for a crystal with no defects, and real ones usually fail far below it.", "method": "r²SCAN, PBEsol and RPBE each relaxed the crystal and followed its own path, in VASP 6.6.1 (a patched build), in a cell of 2 atoms with 6,750 k-points and Methfessel–Paxton smearing of 0.2 eV. All values are from plane waves to 600 eV and the PAW datasets Cu_GW and Zn_GW. Stresses were corrected for the basis's Pulay stress. An optimiser of ours relaxed whatever the load's symmetry leaves free, until what was left should change the stress by about 1% or 0.02 GPa, though a point, even the peak, can be some 6% high where the crystal is about to give way. The highest point was then nudged, within that symmetry, and relaxed again more tightly. A fall of under 2% or 0.12 GPa isn't counted as a peak. The peak is the highest calculated point, so its strain can be off by half a step, and its stress can be about 2% low. The runs had no spin. r²SCAN's path was tested near its highest stress, and further back if it was unstable there. The test took the phonons by finite displacements (Phonopy), at the 16 wavevectors of a supercell of 32 atoms with 216 k-points, and long waves in every direction from the elastic constants under that stress. It misses instabilities at other wavevectors, and any that has healed by that strain. Wavevectors are in the conventional cell's reciprocal vectors. There is no spin–orbit coupling, zero-point motion or temperature.", "known_errors": "On the cases calculated so far, the main method missed its check against published measurements, most of them taken from abstracts or at second hand: the limit in tension should be at least the strength of the best whiskers, nanowires and sheets, and was 2.4 times that at the median of 31 axes. But it was over 10% below in 5, mostly fcc metals along [1 1 0], whose measurements are themselves doubtful. Over all, the order was right in 84% of the pairs whose measurements differ by over 30%. In a sample of cases, a finer k-mesh with less smearing moved most peaks by under 1%, but several metals' by up to 7%. Where a curve pauses, the mesh can also decide whether that pause counts as the first peak, and so change the value severalfold. Single points in a second code, our DFT code, on the same structures gave most peak stresses within 2%, and all over 1 GPa within 6%. A metal's first slope is less certain than its peak. ", "doubts": ["Some of these results are doubtful; see the notes after them."], "how_the_path_ends": {"r2SCAN, PBEsol and RPBE": "The stress passes through a smooth peak."}, "earlier_instability": "In r²SCAN no tested phonon or long wave is clearly unstable at a strain of 3.8%, where the stress is 100% of its highest.", "peak_stress_over_modulus_under_this_load_r2SCAN": 0.036, "unstrained_crystal": {"space_group": "Pm-3m (221)", "conventional_cell_to_which_the_indices_refer": {"r2SCAN": {"a_ang": 2.919}, "PBEsol": {"a_ang": 2.909}, "RPBE": {"a_ang": 3.002}}, "modulus_under_this_load_from_the_elastic_constants_r2SCAN_GPa": 24.0, "the_same_from_a_parabola_through_the_path's_first_three_points_r2SCAN_GPa": 22.2, "structure_r2SCAN": {"cell_ang": [[0.0, 0.0, 2.919], [2.919, 0.0, 0.0], [0.0, 2.919, 0.0]], "atoms_ang": ["Cu 0.000 0.000 0.000", "Zn 1.460 1.460 1.460"]}}, "path_r2SCAN": {"columns": ["strain_percent", "stress_GPa", "energy_meV_per_atom", "volume_change_percent", "strain_along_x_percent", "strain_along_y_percent", "the_Cu–Cu_bond_that_stretches_most_ang"], "rows": ["0.0 | -0.01 | 0.0 | 0.0 | 0.0 | 0.0 | 2.919", "1.0 | 0.23 | 0.1 | 0.1 | -0.5 | -0.5 | 2.948", "2.5 | 0.64 | 0.6 | 0.1 | -1.2 | -1.2 | 2.992", "3.1 | 0.76 | 0.9 | 0.2 | -1.4 | -1.4 | 3.01", "3.8 | 0.86 | 1.3 | 0.2 | -1.7 | -1.7 | 3.029", "4.4 | 0.85 | 1.7 | 0.2 | -2.0 | -2.0 | 3.047", "5.0 | 0.77 | 2.1 | 0.2 | -2.3 | -2.3 | 3.065", "7.5 | 0.42 | 3.1 | 0.1 | -3.5 | -3.5 | 3.138"]}, "tests_of_stability_r2SCAN": {"columns": ["strain_percent", "lowest_phonon", "stiffness_of_the_softest_long_wave_GPa"], "rows": ["3.8 | 0.74 THz at q = (0.5, 0, 0.5) | 6.7"]}, "path_PBEsol_strain_percent_and_stress_GPa": "0.0 -0.01; 1.0 0.15; 2.5 0.47; 3.1 0.54; 3.8 0.56; 4.1 0.55; 4.4 0.54; 5.0 0.52; 7.5 0.14", "path_RPBE_strain_percent_and_stress_GPa": "0.0 0.01; 1.0 0.19; 1.38 0.28; 1.75 0.33; 2.1 0.4; 2.5 0.44; 3.1 0.46; 3.8 0.45; 5.0 0.36; 7.5 0.25", "at_the_highest_stress_r2SCAN": {"space_group": "P4/mmm (123)", "stresses_xx_yy_zz_yz_xz_xy_GPa_tension_positive": [-0.01, -0.01, 0.0, 0.0, 0.0], "bonds_in_the_cell_with_their_lengths_unstrained_and_here_ang": ["1 Cu–Cu: 2.92 to 3.03", "1 Zn–Zn: 2.92 to 3.03", "8 Cu–Zn: 2.53 to 2.53", "2 Cu–Cu: 2.92 to 2.87", "2 Zn–Zn: 2.92 to 2.87"], "structure": {"cell_ang": [[0.0, 0.0, 3.029], [2.869, 0.0, 0.0], [0.0, 2.869, 0.0]], "atoms_ang": ["Cu 0.000 0.000 0.000", "Zn 1.434 1.434 1.514"]}}, "notes_on_the_results": {"doubts": ["The peak in r²SCAN, PBEsol and RPBE is under 1.5 GPa. The k-mesh can move a metal's stress by a few tenths of a GPa, so it is rough, and may be a ripple that hides a later peak."]}, "run_times": ["r²SCAN relaxation of the crystal, in VASP (2 atoms): 148 s on 16 vCPUs (Intel Xeon).", "r²SCAN relaxations along the path, in VASP (2 atoms): 460 s on 16 vCPUs (Intel Xeon).", "r²SCAN phonons and stiffness of the unstrained crystal, in VASP (32 atoms): 2,739 s on 32 vCPUs (AMD EPYC).", "r²SCAN phonons and stiffness of the strained crystal, in VASP (32 atoms): 2,393 s on 32 vCPUs (AMD EPYC).", "PBEsol relaxation of the crystal, in VASP (2 atoms): 32 s on 16 vCPUs (AMD EPYC).", "PBEsol relaxations along the path, in VASP (2 atoms): 266 s on 16 vCPUs (Intel Xeon).", "RPBE relaxation of the crystal, in VASP (2 atoms): 39 s on 16 vCPUs (AMD EPYC).", "RPBE relaxations along the path, in VASP (2 atoms): 213 s on 16 vCPUs (AMD EPYC)."]}